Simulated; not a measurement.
{"formula": "HgAu2O4", "space_group": "I4_1/a", "property": "effective masses", "method": {"name": "r²SCAN without spin–orbit coupling or phonons, as the bare bands' conductivity masses, averaged over each edge's carriers at 300 K", "program": "The DFT code and BoltzTraP2 26.3.1", "known_error": "We have no test on the edges of a gap that may lie between d levels, whose masses depend strongly on the functional."}, "notes": ["A carrier's mass is the harmonic mean over directions.", "The distance to the next band is the least at one k-point, among the states within 0.1 eV of the edge.", "Spin–orbit coupling on its heavy atoms can change the masses markedly."], "caution": "Some of these results are doubtful; see the notes after them.", "values": {"electron_mass_mₑ": 0.36, "electron_masses_by_direction_mₑ": {"in the ab plane": 0.43, "along c": 0.27}, "electron_density_of_states_mass_mₑ": 0.36, "effective_density_of_conduction_states_at_300_K_per_cm3": 5.4e+18, "conduction_bottom_at": "Γ", "distance_to_the_next_conduction_band_eV": 0.4, "hole_mass_mₑ": 1.9, "hole_masses_by_direction_mₑ": {"in the ab plane": 2.1, "along c": 1.5}, "hole_density_of_states_mass_mₑ": 2.0, "effective_density_of_valence_states_at_300_K_per_cm3": 6.9e+19, "valence_top_at": "Γ", "distance_to_the_next_valence_band_eV": 0.35}, "structure": {"origin_choice": 2, "cell": {"a": 6.021, "c": 10.221}, "sites": [["Hg", "4a", 0, 0.25, 0.125], ["Au", "8d", 0, 0, 0.5], ["O", "16f", 0.1642, 0.0404, 0.3312]], "relaxed_in": "r²SCAN", "starting_structure": "a guess, made by putting other elements into another crystal's structure, and relaxing or resizing it with learned potentials"}, "ground_state": {"method": "r²SCAN", "program": "dft", "energy_above_hull_meV_per_atom": 0, "magnetic_order": "none"}, "notes_on_the_results": {"notes": ["The gap of these bands, 1.05 eV, is well under HSE06's with spin–orbit coupling, 2.09, so a light band's mass is probably too light.", "The remaining notes are on the crystal's structure and ground state.", "In our tests on compounds of Rh, Ir, Pd, Pt or Au with oxygen or a halogen, so narrow a gap in r²SCAN was typically 45 to 65% narrower than HSE06's, which may itself be too wide."]}, "run_times": {"this_property": ["r²SCAN single point with band energies, 2 runs (14 atoms, 4×4×4 k-mesh): 14 s (bands at 48 k-points) and 18 s (bands at 73 k-points) on 4 vCPUs (Intel Xeon).", "r²SCAN single point with band energies, 4 runs (14 atoms, 4×4×4 k-mesh): from 6 s (bands at 107 k-points) to 15 s (bands at 230 k-points) on 16 vCPUs (Intel Xeon), summing to 46 s.", "BoltzTraP2, band interpolation and Boltzmann transport (14 atoms, 3 bands, 438 irreducible k-points): 19 s on 4 vCPUs (Intel Xeon).", "Together these used 16 vCPU-minutes."]}}